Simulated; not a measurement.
{"material": "Pm-3m Cu₃Au(110) on P-4m2 InGaSb₂(100) [zincblende (110)]", "family": "metals on semiconductors and insulators", "design": {"substrate": "InGaSb2", "film": "Cu3Au", "fit": 1}, "method": "One abrupt interface between two stoichiometric slabs in vacuum, at 0 K, with the film strained to the substrate. Indices are on the axes of each space group's standard setting. Each crystal was relaxed beforehand in r²SCAN+rVV10 in VASP. The learned potential PET-MAD ranked its faces and endings, and with D3 chose the arrangement, and but for magnetic metals and some other magnets set the film's thinning and inner displacements and each slab's far face, which DFT holds as they are. r²SCAN+rVV10 in our DFT code (PAW, 480 eV, dipole correction) relaxed up to 6 Å on each side of the interface, and the same atoms of each slab alone, for up to three pairs of endings. The values are those of the pair with the highest work of separation less the cost of its two cuts, which is the potential's less what the bare slabs gain in DFT. Band edges are those of the unstrained bulk crystals in HSE06, plus any spin–orbit shift, lined up by the atoms' potentials in each slab's middle, and followed to the interface along any field there. The spin–orbit shifts of InGaSb₂ are HSE06's own, on that build. They're how far the whole zone's edges move, against the mean potential, when the coupling is turned on.", "check_against_measurements": {"summary": "The barriers were compared with published measurements on 249 pairs, whatever face was measured and with a pair's two barriers related by its measured gap, and were 0.45 eV off for electrons and 0.53 for holes (root mean square), with the largest misses on wide gaps. Their differences between two substrates under one metal beat predicting none, though for electrons only narrowly without the gaps of over 5 eV, but those between two metals on one substrate didn't: they were 0.44 eV off against 0.38, though 70% of those measured at 0.2 eV or more had the right sign. The works were compared with those of 62 pairs, mostly from liquid drops on ceramics or glass and then raised by 28% (the median by which the solid metals' calculated surface energies exceed their liquids' measured surface tensions), and were 0.76 J/m² too high on average, most of all on nitrides, SiC and diamond, and their differences were worse than predicting none (1.04 against 0.54 J/m²). The dipole is unchecked. Where two metals' barriers were calculated to differ by 0.65 eV or more, the measured difference was typically a third of that, so a ranking of metals is the calculation's, and may not hold in real contacts. The 25 electron barriers that were calculated at 0.6 eV or less, with 1.5 eV or more for holes, were 0.5 eV too low on average. About a fifth of the library was added after this comparison: most of its magnets, ordered alloys and semimetals, every crystal of over 24 atoms, and those with Pr, Nd or a noble gas. Eleven electron barriers with those metals, seven of them Cr's, were then 0.77 eV off, or 0.43 without Cr on BN, which was 2.2 eV too low. Three more were stopped unfinished.", "properties": {"electron barrier": {"bar": "missed, with an error in a change of substrate of 0.63 eV, against a bar of 0.40 and 1.31 for predicting no change", "least_change_taken_as_resolved": "0.65 eV"}, "hole barrier": {"bar": "missed, with an error in a change of substrate of 0.80 eV, against a bar of 0.40 and 1.71 for predicting no change", "least_change_taken_as_resolved": "0.8 eV"}}, "failed": {"a barrier's change between two metals on one substrate": "an error of 0.44 eV, against a bar of 0.40 and 0.38 for predicting no change", "work of separation": "an error in a change of 1.04 J/m², against a bar of 0.45 and 0.54 for predicting no change"}}, "known_limit": "Against measurements of liquid metals on crystals with a gap, this method's works of separation did worse than predicting no change. They are those of ideal, clean faces, and can be many times the measured ones, above all on diamond, SiC and nitrides.", "warnings": ["Under this face, InGaSb₂'s ordered cell has planes with unlike shares of In and Ga, where a random alloy's are alike. So its bare levels and the values belong to this ordering and ending, and needn't be the alloy's.", "InGaSb₂ is a small ordered cell, which stands for a crystal whose mixed atoms are usually disordered. Its gap and band edges may differ from a random one's by a few tenths of an eV.", "Nothing tests how far the two crystals would react in time, or whether this interface could be grown. Other faces, endings or oxygen contents can give very different values."], "caution": "Some of these results are doubtful; see the notes after them.", "substrate": {"formula": "InGaSb2", "space_group": "P-4m2", "lattice_lengths_A": [4.445, 4.445, 6.388], "face": "(100)", "cells_in_the_ending": 1, "outer_planes_before_relaxing": "GaSb, InSb at 2.2 Å", "on_the_relaxed_bare_face": "each element's outermost atom lies at a depth of 0.0 Å for Sb, 0.9 Å for Ga and 2.4 Å for In", "hse06_gap_eV": 0.08, "r2scan_rvv10_gap_without_spin_orbit_coupling_eV": 0.06, "spin_orbit_coupling_included": true, "bare_ionisation_energy_eV": 4.56, "bare_electron_affinity_eV": 4.47}, "film": {"formula": "Cu3Au", "space_group": "Pm-3m", "lattice_lengths_A": [3.726, 3.726, 3.726], "face": "(110)", "cells_in_the_ending": 1, "outer_planes_before_relaxing": "Cu₂, CuAu at 1.3 Å, Cu₂ at 2.6 Å", "on_the_relaxed_bare_face": "each element's outermost atom lies at a depth of 0.0 Å for Cu and 1.1 Å for Au", "note": "The lattice lengths are the unstrained crystal's, and the bare levels the strained film's.", "bare_work_function_eV": 4.48}, "fit": "3 cells of Cu₃Au(110) on 2 of InGaSb₂(100), with [1-11] along [001], in 56.8 Å² and 100 atoms; the film is strained by −1.0% and −2.6% in the plane and +2.0% along its normal", "values": {"electron_barrier_eV": -0.13, "hole_barrier_eV": 0.22, "work_of_separation_J_per_m2": 1.8, "shortest_distance_across_A": 2.48, "interface_dipole_eV": 0.14}, "standard_errors": {"work_of_separation_J_per_m2": 0.02, "electron_barrier_eV": 0.2, "hole_barrier_eV": 0.2, "interface_dipole_eV": 0.27, "shortest_distance_across_A": 0.07}, "definitions": {"electron_barrier_eV": "The substrate's conduction edge less the Fermi level.", "hole_barrier_eV": "The Fermi level less the substrate's valence edge.", "work_of_separation_J_per_m2": "The energy to part the interface into two relaxed slabs, with the film still strained.", "shortest_distance_across_A": "The shortest distance between an atom of the substrate and one of the film.", "interface_dipole_eV": "How far joining raises the film's levels against the substrate's, from where a common vacuum level puts them.", "standard_errors": "Rough allowances for tied endings, a field in a slab, charge in r²SCAN's bands or a semimetal's gap on the k-mesh. They aren't statistical, and leave out the method's own error."}, "search": ["the learned potential PET-MAD, with D3's dispersion, relaxed 32 placings of 4 pairs of endings, and has a work of separation of 1.94 J/m² for this one", "InGaSb₂ ends, before relaxing and in one cell of its face, in GaSb, InSb at 2.2 Å", "Cu₃Au ends, before relaxing and in one cell of its face, in Cu₂, CuAu at 1.3 Å, Cu₂ at 2.6 Å", "InGaSb₂'s indices are on its ordered cell's axes, and its (100) is the (110) face of its parent zincblende"], "other_endings": ["in the same DFT with Cu₃Au ending in CuAu, Cu₂ at 1.3 Å, CuAu at 2.6 Å, which ranks 0.02 J/m² behind: electron barrier −0.11 eV, hole barrier 0.19 eV, dipole +0.51 eV and work of separation 1.78 J/m², with a bare work function of 4.88 eV for Cu₃Au and Cu–Ga nearest across (its joined cell's furthest atom, of Ga, moved 0.83 Å; less sure, for charge in r²SCAN's own bands and a negative barrier)", "in the same DFT with InGaSb₂ ending in InSb, GaSb at 2.2 Å, which ranks 0.03 J/m² behind: electron barrier −0.13 eV, hole barrier 0.21 eV, dipole +0.28 eV and work of separation 1.77 J/m², with a bare ionisation energy of 4.41 eV for InGaSb₂ and Cu–In nearest across (its joined cell's furthest atom, of In, moved 0.72 Å; less sure, for charge in r²SCAN's own bands and a negative barrier)", "another pair of endings ties with the first, in this ranking or in the potential's alone, so its values could have come first"], "bonding": "shortest distance across 2.48 Å (Cu–Ga, the film's atom first); contacts within 1.17 times their covalent radii and 0.7 Å of both atoms' shortest: Cu–Ga 15.8 per nm² at 2.48–2.69 Å, Cu–Sb 15.8 per nm² at 2.61–2.76 Å, Au–Ga 1.8 per nm² at 2.67 Å, Au–Sb 1.8 per nm² at 2.92 Å", "structure": {"cell_A": [[0.0, 6.388, 0.0], [-8.889, 0.0, 0.0], [0.0, 0.0, 48.0]], "symbols": "In Sb Ga Sb In Sb Ga Sb In Sb Ga Sb In Sb Ga Sb In Sb Ga Sb In Sb Ga Sb In Sb Ga Sb In Sb Ga Sb In Sb Ga Sb In Sb Ga Sb Cu Au Cu Cu Cu Au Cu Cu Cu Au Cu Cu Cu Au Cu Cu Cu Au Cu Cu Cu Au Cu Cu Cu Au Cu Cu Cu Au Cu Cu Cu Au Cu Cu Cu Au Cu Cu Cu Au Cu Cu Cu Au Cu Cu Cu Au Cu Cu Cu Au Cu Cu Cu Au Cu Cu", "substrate_atoms": 40, "positions_from_the_learned_potential_A": [[-4.45, 5.94, 7.87], [-2.23, 4.46, 7.12], [-2.22, 3.25, 9.51], [-4.44, 1.75, 9.57], [-4.44, 0.0, 11.78], [-2.22, 4.68, 11.78], [-2.22, 3.19, 14.0], [-4.44, 1.71, 14.0], [-4.44, 0.0, 16.23], [-2.22, 4.68, 16.23], [-2.22, 3.19, 18.45], [-4.44, 1.71, 18.45], [-4.44, 0.0, 20.67], [-2.22, 4.68, 20.67], [-2.23, 3.18, 22.87], [-4.46, 1.72, 22.89], [-4.46, 6.35, 25.05], [-2.23, 4.67, 25.08], [-2.57, 3.76, 27.55], [-4.13, 1.45, 27.45], [-0.01, 5.94, 7.87], [-6.67, 4.46, 7.12], [-6.66, 3.25, 9.51], [-8.89, 1.75, 9.57], [0.0, 0.0, 11.78], [-6.67, 4.68, 11.78], [-6.67, 3.19, 14.0], [0.0, 1.71, 14.0], [0.0, 0.0, 16.23], [-6.67, 4.68, 16.23], [-6.67, 3.19, 18.45], [0.0, 1.71, 18.45], [0.0, 0.0, 20.67], [-6.67, 4.68, 20.67], [-6.67, 3.19, 22.88], [-0.01, 1.73, 22.88], [-8.89, 6.33, 25.02], [-6.67, 4.64, 25.13], [-7.05, 3.81, 27.64], [-8.59, 1.49, 27.37], [-1.13, 5.81, 40.77], [-8.54, 1.55, 40.88], [-0.39, 3.68, 39.57], [-1.87, 1.56, 39.57], [-8.55, 1.56, 38.2], [-1.13, 5.81, 38.18], [-1.87, 1.56, 36.87], [-0.39, 3.68, 36.86], [-1.13, 5.81, 35.53], [-8.54, 1.55, 35.53], [-0.39, 3.68, 34.19], [-1.87, 1.55, 34.19], [-8.54, 1.56, 32.88], [-1.13, 5.81, 32.86], [-1.89, 1.55, 31.52], [-0.39, 3.69, 31.54], [-1.12, 5.8, 30.17], [-8.55, 1.55, 30.27], [-0.38, 3.73, 28.81], [-1.87, 1.51, 28.83], [-4.09, 1.55, 40.77], [-2.61, 3.68, 40.88], [-3.36, 5.81, 39.57], [-4.83, 3.69, 39.57], [-2.62, 3.69, 38.2], [-4.09, 1.55, 38.18], [-4.83, 3.69, 36.87], [-3.36, 5.81, 36.86], [-4.1, 1.55, 35.53], [-2.61, 3.68, 35.53], [-3.35, 5.81, 34.19], [-4.84, 3.68, 34.19], [-2.62, 3.69, 32.86], [-4.1, 1.56, 32.86], [-4.84, 3.69, 31.51], [-3.37, 5.81, 31.53], [-4.09, 1.52, 30.19], [-2.61, 3.69, 30.21], [-3.28, 5.81, 28.87], [-4.87, 3.65, 28.84], [-7.06, 3.68, 40.77], [-5.58, 5.81, 40.88], [-6.32, 1.55, 39.57], [-7.79, 5.82, 39.57], [-5.58, 5.82, 38.2], [-7.06, 3.68, 38.18], [-7.8, 5.82, 36.87], [-6.32, 1.55, 36.86], [-7.06, 3.68, 35.53], [-5.58, 5.81, 35.53], [-6.32, 1.55, 34.19], [-7.8, 5.81, 34.19], [-5.57, 5.81, 32.84], [-7.05, 3.68, 32.86], [-7.78, 5.81, 31.54], [-6.3, 1.55, 31.5], [-7.08, 3.73, 30.16], [-5.58, 5.81, 30.12], [-6.32, 1.63, 28.83], [-7.89, 5.79, 28.87]], "relaxed_positions_A": [[-4.45, 5.94, 7.87], [-2.23, 4.46, 7.12], [-2.22, 3.25, 9.51], [-4.44, 1.75, 9.57], [-4.44, 0.0, 11.78], [-2.22, 4.68, 11.78], [-2.22, 3.19, 14.0], [-4.44, 1.71, 14.0], [-4.44, 0.0, 16.23], [-2.22, 4.68, 16.23], [-2.22, 3.19, 18.45], [-4.44, 1.71, 18.45], [-4.44, 0.0, 20.67], [-2.22, 4.68, 20.67], [-2.23, 3.18, 22.87], [-4.46, 1.72, 22.88], [-4.46, 6.35, 25.05], [-2.23, 4.66, 25.08], [-2.59, 3.75, 27.57], [-4.1, 1.43, 27.46], [-0.01, 5.94, 7.87], [-6.67, 4.46, 7.12], [-6.66, 3.25, 9.51], [-8.89, 1.75, 9.57], [0.0, 0.0, 11.78], [-6.67, 4.68, 11.78], [-6.67, 3.19, 14.0], [0.0, 1.71, 14.0], [0.0, 0.0, 16.23], [-6.67, 4.68, 16.23], [-6.67, 3.19, 18.45], [0.0, 1.71, 18.45], [0.0, 0.0, 20.67], [-6.67, 4.68, 20.67], [-6.67, 3.2, 22.89], [-0.0, 1.73, 22.87], [-8.89, 6.33, 25.02], [-6.66, 4.64, 25.13], [-7.07, 3.82, 27.65], [-8.57, 1.52, 27.36], [-1.13, 5.81, 40.81], [-8.54, 1.55, 40.91], [-0.4, 3.68, 39.61], [-1.87, 1.56, 39.6], [-8.55, 1.56, 38.23], [-1.13, 5.81, 38.22], [-1.87, 1.56, 36.91], [-0.39, 3.68, 36.9], [-1.13, 5.81, 35.57], [-8.54, 1.56, 35.57], [-0.39, 3.68, 34.23], [-1.87, 1.56, 34.23], [-8.54, 1.55, 32.9], [-1.13, 5.82, 32.89], [-1.89, 1.54, 31.54], [-0.39, 3.7, 31.56], [-1.12, 5.8, 30.21], [-8.54, 1.54, 30.28], [-0.4, 3.74, 28.84], [-1.85, 1.5, 28.84], [-4.1, 1.55, 40.81], [-2.62, 3.68, 40.91], [-3.36, 5.81, 39.61], [-4.83, 3.69, 39.6], [-2.62, 3.69, 38.23], [-4.1, 1.55, 38.22], [-4.84, 3.69, 36.91], [-3.36, 5.81, 36.9], [-4.1, 1.56, 35.57], [-2.62, 3.68, 35.57], [-3.36, 5.81, 34.23], [-4.84, 3.68, 34.23], [-2.62, 3.68, 32.89], [-4.1, 1.56, 32.89], [-4.85, 3.69, 31.53], [-3.37, 5.81, 31.58], [-4.07, 1.52, 30.21], [-2.62, 3.69, 30.24], [-3.28, 5.8, 28.91], [-4.87, 3.65, 28.85], [-7.06, 3.68, 40.81], [-5.58, 5.81, 40.91], [-6.32, 1.55, 39.61], [-7.8, 5.82, 39.6], [-5.59, 5.82, 38.23], [-7.06, 3.68, 38.22], [-7.8, 5.82, 36.91], [-6.32, 1.55, 36.9], [-7.06, 3.68, 35.57], [-5.58, 5.81, 35.57], [-6.32, 1.56, 34.23], [-7.8, 5.81, 34.23], [-5.58, 5.82, 32.87], [-7.05, 3.68, 32.89], [-7.78, 5.8, 31.58], [-6.3, 1.55, 31.52], [-7.09, 3.72, 30.19], [-5.58, 5.81, 30.14], [-6.31, 1.6, 28.83], [-7.89, 5.8, 28.89]], "largest_force_eV_per_A": 0.019}, "notes_on_the_results": {"warnings": ["Spin–orbit coupling may close or invert InGaSb₂'s gap, so its edges may be out by a few tenths of an eV.", "The Fermi level has reached r²SCAN's own conduction band, whose carriers hold it back, so the barriers are less sure. The edges are read just behind the relaxed atoms.", "A negative barrier's size isn't reliable, since the edges were corrected after the charge had settled, and the k-mesh misses the band's extremum. It means that there is little or no barrier, and that the other is about the gap.", "The comparison with measurements had no search of the whole zone, and took every spin–orbit shift from r²SCAN, so it doesn't test how the edges of InGaSb₂ are found here."]}, "run_times": ["structure search with the learned potential PET-MAD and D3 (100 atoms): 208 s on 16 vCPUs (AMD EPYC).", "r²SCAN+rVV10 potentials and edges of a bulk crystal in our DFT code (4 atoms): 4 s on 16 vCPUs (AMD EPYC).", "HSE06 band edges of a bulk crystal in our DFT code (4 atoms): 6 s on 16 vCPUs (AMD EPYC).", "r²SCAN+rVV10 relaxation of a slab in our DFT code, 7 runs (40 to 100 atoms): 47 to 491 s each on 16 vCPUs (AMD EPYC, Intel Xeon).", "r²SCAN+rVV10 single point of a slab in our DFT code, 7 runs (40 to 100 atoms): 40 to 776 s each on 16 vCPUs (AMD EPYC, Intel Xeon).", "HSE06 band edges of InGaSb₂, at listed points and over the zone, in our DFT code (4 atoms): 8 s on 16 vCPUs (AMD EPYC).", "HSE06 band edges of InGaSb₂ over the zone, without and with spin–orbit coupling, each started from r²SCAN, in our DFT code (4 atoms): 70 s on 16 vCPUs (Intel Xeon)."]}